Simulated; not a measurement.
{"series": "On the (100) face of a rock-salt oxide, BF₃ converts the oxide: a metal atom leaves with F ligands, and the rest of the reagent stays", "what_changes": "the compound", "about": "These values are gathered from the members' own records, and the series may have further members that aren't given here. A pair of members is compared in the methods that have both. The methods disagree on it if two put it in opposite orders, each by more than any stated margin, and it's otherwise too close to tell if one is within that margin. Signs are counted likewise. A percentage is null where the mean size is within the margin. Agreement between methods doesn't show that they're right.", "quantities": [{"quantity": "the energy of the conversion, in eV", "methods_and_checks": ["A model of a step in thermal atomic layer etching. Materials and reagents are varied systematically, so this pair needn't be a known or workable etch. Each value is the energy of its equation's right side less the left, so a large positive one is a very unfavourable step. What isn't in square brackets is a gas. Each gas is the one written molecule, though some would condense or form dimers, as those of Al and Ga do strongly. A conversion counts from the free reagent and the bare surface, so it includes the binding of all that stays. The merely adsorbed reagent may lie far lower, so a negative value doesn't show that the oxide is etched. Plane-wave PAW DFT, with no zero-point terms. Learned potentials proposed the structures, r²SCAN+rVV10 converged them, and any other method is a single point on those. RPBE has no dispersion term, so can put a state that dispersion binds, as it does a large adsorbed molecule, far too high. This sort of step hasn't been checked against measurements on surfaces. With two or more ligands on the atom, one search alone can miss a far lower form. "], "members": [{"member": "CoO", "note": "[surface] + BF₃ → [converted surface, 1 F] + CoF₂. HSE06-D3(BJ), RPBE and rev-vdW-DF2 are less sure here.", "r²SCAN+rVV10": 2.2, "HSE06-D3(BJ)": 2.42, "rev-vdW-DF2": 1.24, "RPBE": 1.08}, {"member": "MgO", "note": "[surface] + BF₃ → [converted surface, 1 F] + MgF₂.", "r²SCAN+rVV10": 3.16, "HSE06-D3(BJ)": 3.32, "rev-vdW-DF2": 2.83, "RPBE": 2.67, "ωB97M-V": 3.07}, {"member": "NiO", "note": "[surface] + BF₃ → [converted surface, 1 F] + NiF₂. HSE06-D3(BJ) is less sure here.", "r²SCAN+rVV10": 3.15, "HSE06-D3(BJ)": 3.17, "rev-vdW-DF2": 2.28, "RPBE": 2.01, "ωB97M-V": 3.2}], "agreement": {"margin": 0.03, "all methods but RPBE": {"on_each_member's_sign": {"agree": 3, "disagree": 0}, "on_each_pair's_order": {"agree": 2, "disagree": 1}}, "all methods": {"on_each_member's_sign": {"agree": 3, "disagree": 0}, "on_each_pair's_order": {"agree": 2, "disagree": 1}}, "HSE06-D3(BJ) against r²SCAN+rVV10": {"on_each_member's_sign": {"agree": 3, "disagree": 0}, "on_each_pair's_order": {"agree": 2, "disagree": 0, "too_close_to_tell": 1}, "mean_difference": 0.133, "mean_absolute_difference_as_percent_of_the_mean_size": 4.7, "mean_absolute_difference_in_changes_between_members_as_percent_of_their_mean_size": 20.8}, "rev-vdW-DF2 against r²SCAN+rVV10": {"on_each_member's_sign": {"agree": 3, "disagree": 0}, "on_each_pair's_order": {"agree": 2, "disagree": 0, "too_close_to_tell": 1}, "mean_difference": -0.72, "mean_absolute_difference_as_percent_of_the_mean_size": 25.4, "mean_absolute_difference_in_changes_between_members_as_percent_of_their_mean_size": 65.6}, "ωB97M-V against r²SCAN+rVV10": {"on_each_member's_sign": {"agree": 2, "disagree": 0}, "on_each_pair's_order": {"agree": 0, "disagree": 0, "too_close_to_tell": 1}, "mean_difference": -0.02, "mean_absolute_difference_as_percent_of_the_mean_size": 2.2, "mean_absolute_difference_in_changes_between_members_as_percent_of_their_mean_size": null}, "RPBE against r²SCAN+rVV10": {"on_each_member's_sign": {"agree": 3, "disagree": 0}, "on_each_pair's_order": {"agree": 2, "disagree": 0, "too_close_to_tell": 1}, "mean_difference": -0.917, "mean_absolute_difference_as_percent_of_the_mean_size": 32.3, "mean_absolute_difference_in_changes_between_members_as_percent_of_their_mean_size": 67.7}}}]}